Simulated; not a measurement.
{"formula": "Fr2YInI6", "space_group": "Fm-3m", "property": "Bader charges", "method": {"name": "r²SCAN+rVV10, with Bader's analysis of the density", "program": "our DFT code", "known_error": "In our tests on over 100 crystals, our DFT code's and VASP's mean charges of an element differed by 0.01 e in the median, and by about 0.3 e at most, in perchlorates, where our DFT code's match a calculation with all the electrons."}, "notes": ["A Bader charge is not an oxidation state: in a salt it's usually smaller, and in an alloy it also counts how the atoms share the space.", "Our own script averages the atoms' charges, and gives any maximum of the density on a bond between two like atoms of a non-metal or metalloid to those atoms.", "The values leave out spin–orbit coupling.", "The remaining notes are on the crystal's structure and ground state.", "Nearly all the compounds of Fr from which the hull is built are copies of like elements' compounds, so a missing competing phase is likelier than usual.", "The gap of a halide in r²SCAN+rVV10 is typically 25 to 35% too narrow, by our tests."], "values": {"mean_charges_e": {"Fr": 0.88, "Y": 1.95, "In": 0.66, "I": -0.73}, "mean_basin_volumes_Å3": {"Fr": 51.8, "Y": 15.6, "In": 27.6, "I": 55.9}}, "structure": {"cell": {"a": 12.507}, "sites": [["Fr", "8c", 0.25, 0.25, 0.25], ["Y", "4a", 0, 0, 0], ["In", "4b", 0.5, 0.5, 0.5], ["I", "24e", 0.2399, 0, 0]], "relaxed_in": "r²SCAN+rVV10", "starting_structure": "a guess, made by putting other elements into another crystal's structure, with its cell estimated from like compounds, by learned potentials and a fit to DFT's volumes"}, "ground_state": {"method": "r²SCAN+rVV10", "program": "our DFT code", "energy_above_hull_meV_per_atom": 45, "magnetic_order": "none"}, "run_times": {"this_property": ["Our DFT code, r²SCAN+rVV10 single point with Bader charges (10 atoms, 5×5×5 k-mesh): 53 s on 4 vCPUs (Intel Xeon)."]}}